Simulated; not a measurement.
{"property": "binding of a point defect to a dislocation", "host": "Ta", "host_structure": "bcc", "dislocation": "1/2⟨111⟩ edge dislocation", "burgers_vector": "1/2⟨111⟩, 2.84 Å long", "line": "⟨112⟩", "glide_plane": "{110}", "defect": "interstitial He", "series": ["Interstitials at the 1/2⟨111⟩ edge dislocation in Ta, by defect", "Interstitial He at the dislocations of Ta, by dislocation", "Interstitial He at the 1/2⟨111⟩ edge dislocation in bcc elements, by host"], "definition": "The defect's energy in the perfect crystal less that at its best place found at the core, each over the same cell without it, so that a positive value means attraction. The defect is defined by the atoms added and removed, and may take any shape.", "cell": "A periodic cell of 414 atoms, 8.0 Å long along the line, has two straight dislocations of opposite sign. Each lies 20 Å from the nearest other, and the cell was strained to cancel its mean normal stresses across the line, which leaves shear stresses of up to 0.3 GPa. One dislocation takes the defect.", "method": "Plane-wave PAW DFT in our DFT code, at 0 K, with no vibrations or spin–orbit coupling. Every run has a cutoff of 330 eV (the middle of its fade, and below the program's default for many elements), with our DFT code's larger frozen core for Ta, and Gaussian smearing of 0.25 eV. PBEsol relaxed the structures, at its own lattice. The values in r²SCAN and RPBE are single points on those, scaled to each one's own volume. Each supercell's energy follows our DFT code's search for lower electronic states, magnetic ones included. The reference is a perfect supercell of 216 atoms with the same length along the line. Forces are under 0.02 eV/Å, with the atoms over 11 Å across the line from the defect held, on a 1×1×2 k-mesh that is shifted by a quarter step. Half-shifted meshes of 2×2×8 and 3×3×8 in the two cells, run from the same moments with no new search, change PBEsol's binding by -0.03 eV, which is added to each method's value. They also decide between places within 0.08 eV.", "search": "At the core the learned potential PET-MAD made 88 relaxations, from unlike hollows and other places and from random leaps. DFT relaxed 4 structures: the lowest of those. The perfect crystal was searched likewise, with 1 in DFT.", "known_errors": "This kind of calculation narrowly missed its check against measurements. r²SCAN gave 9 of 13 bindings within a factor of 1.5 (median error 18%), while H in Al, N in Fe, O in Ta and Ag in Al were 36 to 70% too weak. Differences between like cases had 13 of 16 signs right, but a median error of 53%, where 50% was allowed. That covers only the hosts Al, Fe, Ni, Cu, Ag, Ta and W. In a test with embedded-atom potentials, this cell bound a vacancy 8% more strongly in W and 2% more strongly in Fe than a cell over twice as wide. In 5 DFT repeats, a line at least half as long again changed the binding by 0.015 eV (3%) on average. In 11 random cases, a search twice as wide and from another seed changed none by over 0.03 eV (3%). On nine bindings in Al, Cu, Mo and W, eight of them in smaller cells, r²SCAN in VASP differed by 0.012 eV (2%) on average, and by at most 0.035 eV (9%). On 27 in Al, Nb and Ta it differed by 0.029 eV (4%) on average, and most for Fe, whose moments differed too: by 0.12 eV (14%) in Ta, and by 0.23 eV in Nb, where our DFT code found no binding. In 58 tests of r²SCAN, PBEsol and RPBE on small cells, these settings gave forces within 0.5% of those at 600 eV with the default cores.", "binding_energy_eV": {"PBEsol": 0.65, "r²SCAN": 0.62, "RPBE": 0.72}, "agreement": "All find attraction. They span 0.10 eV, or 15% of their mean size.", "structures_in_PBEsol": {"about": "Of the main states. Atoms are given in Å from the guest, with z along the line, and at the core y normal to {110}. The crystal's nearest neighbours are 2.84 Å apart. An interstitial's clean site is the six nearest atoms of the clean cell. A Löwdin charge depends on its basis, and suits only a comparison of the two places.", "clean_core": {"atoms_unlike_the_crystal's_by_common_neighbour_analysis_in_8.04_ang_of_line": {"other": 13}}, "at_the_core": {"ang_from_the_core's_middle": 1.6, "side": "away from the extra half-plane (stretched)", "clean_site's_Voronoi_volume_percent_over_the_crystal's": 4.9, "nearest_atoms": "3 Ta at 2.00–2.29 Å", "host_atoms_that_moved_over_0.3_bonds": 0, "Lowdin_charge_e": 0.2, "moment_added_to_the_cell_muB": 0.0, "atoms": ["He 0.00 0.00 0.00", "Ta -1.75 0.21 -0.94", "Ta -0.52 0.19 1.98", "Ta 2.11 0.20 -0.86", "Ta -0.68 -2.38 0.43", "Ta 0.72 2.48 0.55", "Ta 1.91 -2.27 0.68", "Ta 1.07 -2.25 -2.06", "Ta -0.32 2.45 -2.13", "Ta 2.85 0.21 1.92", "Ta -2.33 2.49 0.52", "Ta 0.68 0.19 -3.47", "Ta -1.50 -2.25 -2.30", "Ta -3.26 -2.11 0.42", "Ta 0.20 -2.26 3.19", "Ta -3.60 0.31 1.83"]}, "in_the_perfect_crystal": {"nearest_atoms": "4 Ta at 1.99–2.00 Å", "host_atoms_that_moved_over_0.3_bonds": 0, "Lowdin_charge_e": 0.26, "moment_added_to_the_cell_muB": 0.0, "atoms": ["He 0.00 0.00 0.00", "Ta -0.51 -1.89 -0.35", "Ta 0.50 0.66 -1.81", "Ta 1.54 0.63 1.10", "Ta -1.55 0.65 1.08", "Ta 2.39 -1.76 -0.32", "Ta 0.48 -1.76 2.37", "Ta -2.40 0.61 -1.68", "Ta -0.49 2.94 -0.34", "Ta -0.48 0.60 3.67", "Ta 1.42 -1.74 -3.00", "Ta -1.43 -1.73 -3.01", "Ta 3.32 0.59 -1.66", "Ta -3.33 -1.73 -0.33", "Ta -2.38 -1.74 2.36", "Ta 2.37 2.92 -0.33", "Ta 0.47 2.93 2.34"]}}, "run_times": ["PBEsol relaxation of the host alone in the dipole's cell, with a search for lower electronic states, in our DFT code (414 atoms): 88 s on one H200.", "a search of a defect's sites and shapes, with the learned potential PET-MAD, 2 runs (216 to 414 atoms): 202 to 340 s each on 16 vCPUs (AMD EPYC).", "PBEsol relaxation of the defect in the dipole's cell, with a search for lower electronic states, in our DFT code, 4 runs (415 atoms): 91 to 99 s each on one H100.", "PBEsol single point of the host alone in the dipole's cell, on a finer mesh, in our DFT code (414 atoms): 34 s on one H100.", "PBEsol single point of the defect in the dipole's cell, on a finer mesh, in our DFT code (415 atoms): 36 s on one H100.", "r²SCAN single point of the defect in the dipole's cell, with a search for lower electronic states, in our DFT code (415 atoms): 121 s on one H100.", "r²SCAN single point of the host alone in the dipole's cell, with a search for lower electronic states, in our DFT code (414 atoms): 118 s on one H100.", "RPBE single point of the defect in the dipole's cell, with a search for lower electronic states, in our DFT code (415 atoms): 69 s on one H100.", "RPBE single point of the host alone in the dipole's cell, with a search for lower electronic states, in our DFT code (414 atoms): 64 s on one H200.", "PBEsol relaxation of the host alone in the perfect supercell, with a search for lower electronic states, in our DFT code (216 atoms): 687 s on 16 vCPUs (AMD EPYC).", "PBEsol relaxation of the defect in the perfect supercell, with a search for lower electronic states, in our DFT code (217 atoms): 29 s on one H100.", "PBEsol single point of the host alone in the perfect supercell, on a finer mesh, in our DFT code (216 atoms): 20 s on one H200.", "PBEsol single point of the defect in the perfect supercell, on a finer mesh, in our DFT code (217 atoms): 21 s on one H100.", "r²SCAN single point of the defect in the perfect supercell, with a search for lower electronic states, in our DFT code (217 atoms): 42 s on one H100.", "r²SCAN single point of the host alone in the perfect supercell, with a search for lower electronic states, in our DFT code (216 atoms): 1,145 s on 16 vCPUs (AMD EPYC).", "RPBE single point of the defect in the perfect supercell, with a search for lower electronic states, in our DFT code (217 atoms): 25 s on one H100.", "RPBE single point of the host alone in the perfect supercell, with a search for lower electronic states, in our DFT code (216 atoms): 814 s on 16 vCPUs (AMD EPYC)."]}